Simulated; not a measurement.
{"series": "Adsorption of the monoaminosilanes on bare rutile TiO₂(110)", "what_changes": "the amino group", "about": "These values are gathered from the members' own records, and the series may have further members that aren't given here. A pair of members is compared in the methods that have both. The methods disagree on it if two put it in opposite orders, each by more than any stated margin, and it's otherwise too close to tell if one is within that margin. Signs are counted likewise. A percentage is null where the mean size is within the margin. Agreement between methods doesn't show that they're right.", "quantities": [{"quantity": "adsorption energy, in eV", "methods_and_checks": ["Plane-wave PAW DFT, with one adsorbate in a periodic slab's cell. A learned potential proposed the poses, r²SCAN+rVV10 relaxed the best, and the other functionals took its lowest structure, which they relaxed again on metals and left as it was elsewhere, so another form may be lower in them. Each value is for the lowest structure found in which the adsorbate stays whole, counted from the clean slab and the free adsorbate, and is negative for binding. A member that reacted in every start, or in effect in its lowest structure, is missing. Reactions weren't searched for and no barrier was calculated, so a member with no remark on a lower product may be only metastable too. Members can also differ in their cell, as each one's coverage shows, and unlike surfaces in their slab's thickness and in how fully they're ended."], "members": [{"member": "SiH3(NMe2)", "note": "0.9 per nm²; N bonded to the surface's Ti at 2.43 Å; the search also met a lower product of a reaction, at -2.16 eV in r²SCAN+rVV10; that product may have a partly filled band, so its energy may depend more than usual on the coverage; its class is unchecked against measurements; its own record has a doubt", "r²SCAN+rVV10": -1.21, "rev-vdW-DF2": -0.99, "RPBE-D3": -1.08, "HSE06-D3": -1.33, "ωB97M-V": -1.31}, {"member": "SiH3(NiPr2)", "note": "0.9 per nm²; H bonded to the surface's Ti at 2.02 Å; the search also met a lower product of a reaction, at -2.22 eV in r²SCAN+rVV10; that product may have a partly filled band, so its energy may depend more than usual on the coverage; its class is unchecked against measurements; its own record has a doubt", "r²SCAN+rVV10": -1.02, "rev-vdW-DF2": -0.88, "RPBE-D3": -1.02, "HSE06-D3": -1.23, "ωB97M-V": -1.06}, {"member": "SiH3(NSi2H6)", "note": "0.9 per nm²; H bonded to the surface's Ti at 2.15 Å; the search also met a lower product of a reaction, at -2.41 eV in r²SCAN+rVV10; that product may have a partly filled band, so its energy may depend more than usual on the coverage; its class is unchecked against measurements; its own record has a doubt", "r²SCAN+rVV10": -0.92, "rev-vdW-DF2": -0.79, "RPBE-D3": -0.93, "HSE06-D3": -1.21, "ωB97M-V": -0.99}], "agreement": {"margin": 0.05, "all methods": {"on_each_member's_sign": {"agree": 3, "disagree": 0}, "on_each_pair's_order": {"agree": 2, "disagree": 0, "too_close_to_tell": 1}}, "rev-vdW-DF2 against r²SCAN+rVV10": {"on_each_member's_sign": {"agree": 3, "disagree": 0}, "on_each_pair's_order": {"agree": 3, "disagree": 0}, "mean_difference": 0.163, "mean_absolute_difference_as_percent_of_the_mean_size": 15.6, "mean_absolute_difference_in_changes_between_members_as_percent_of_their_mean_size": 31.0}, "RPBE-D3 against r²SCAN+rVV10": {"on_each_member's_sign": {"agree": 3, "disagree": 0}, "on_each_pair's_order": {"agree": 3, "disagree": 0}, "mean_difference": 0.04, "mean_absolute_difference_as_percent_of_the_mean_size": 4.4, "mean_absolute_difference_in_changes_between_members_as_percent_of_their_mean_size": 48.3}, "HSE06-D3 against r²SCAN+rVV10": {"on_each_member's_sign": {"agree": 3, "disagree": 0}, "on_each_pair's_order": {"agree": 2, "disagree": 0, "too_close_to_tell": 1}, "mean_difference": -0.207, "mean_absolute_difference_as_percent_of_the_mean_size": 19.7, "mean_absolute_difference_in_changes_between_members_as_percent_of_their_mean_size": 58.6}, "ωB97M-V against r²SCAN+rVV10": {"on_each_member's_sign": {"agree": 3, "disagree": 0}, "on_each_pair's_order": {"agree": 3, "disagree": 0}, "mean_difference": -0.07, "mean_absolute_difference_as_percent_of_the_mean_size": 6.7, "mean_absolute_difference_in_changes_between_members_as_percent_of_their_mean_size": 20.7}}}]}